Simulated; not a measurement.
{"series": "Wet etching by HO₂⁻, as an oxidant, with 1 further water molecule: Si(SiH₃)–SiH₃, with H or OH on the centre", "what_changes": "the number of OH groups on the centre", "about": "These values are gathered from the members' own records, and the series may have further members that aren't given here. A pair of members is compared in the methods that have both. The methods disagree on it if two put it in opposite orders, each by more than any stated margin, and it's otherwise too close to tell if one is within that margin. Signs are counted likewise. A percentage is null where the mean size is within the margin. Agreement between methods doesn't show that they're right.", "quantities": [{"quantity": "the free-energy barrier at 25 °C, in kJ/mol, as the largest rise from the separate reactants, their complex or an intermediate", "methods_and_checks": ["Each cluster is a free molecule, whose name gives the bond that breaks after a dash, or as atoms 1 and 2 of its SMILES, and one step's rate isn't a film's etch rate. The functionals' values are def2-TZVPD single points by PySCF 2.15.1, in SMD water unless another continuum is named, on B3LYP-D4's structures, which a learned potential proposed, and with B3LYP-D4's vibrations. Any CCSD(T) is Psi4 1.11's DLPNO, with MP2's correction to the basis limit and ωB97M-V's solvation. The separate reactants are the cluster alone, and the etchant with its waters, each at 1 mol/L but for water, which is pure. Every method's barrier is along the path whose top is the lowest found by ωB97M-V, though it may start from a minimum beside that path, and every method's highest free energy is on that same path, which needn't be the lowest by the other methods. These calculations missed their check against measurements. ωB97M-V's barriers are 13 kJ/mol (17%) off on average for molecules in water, and order 49 of 53 clearly different pairs rightly, but its differences are about as far off as the measured ones are large. Against films' etch rates it's 27 kJ/mol (30%) off for Si, Ge and their compounds, and 44 (54%) too low for metals' oxides. It orders only 24 of 35 clear pairs of films rightly, and wrongly makes nitride faster than silica in dilute HF, and Ge slower than Si in H₂O₂.", "The continuum alone hydrates a small ion too weakly, so with few waters the separate reactants lie too high, by tens of kJ/mol where there are none, and the levels above them are too low. The barrier can still be much higher, with so little water to carry a proton or hydrate the group that leaves.", "In our oxidations by peroxides, ωB97M-V is on average 14 kJ/mol (about 12% of the barrier) above CCSD(T) at 100 highest saddles whose O–O is over 1.7 Å, by up to 49, but on average level with it at 292 shorter ones. So a barrier with a long O–O is probably too high, and its choice between two mechanisms with unlike O–O lengths is unreliable.", "The products' complex is the lowest oxidised form that was found, which may lie further steps beyond the last saddle."], "members": [{"member": "SiH₂(SiH₃)–SiH₃", "note": "Oxidation in several steps.", "ωB97M-V": 36.5, "PBE0-D3(BJ)": 30.6, "r²SCAN-D4": 25.1, "LC-ωPBE-D3(BJ)": 60.7, "CCSD(T)": 31.6, "ωB97M-V in C-PCM": 26.1}, {"member": "Si(SiH₃)(OH)₂–SiH₃", "note": "Oxidation in several steps. Its record lists a doubt.", "ωB97M-V": 22.6, "LC-ωPBE-D3(BJ)": 38.7, "CCSD(T)": 29.4, "ωB97M-V in C-PCM": 20.1}]}, {"quantity": "the path's highest free energy above the separate reactants at 25 °C, in kJ/mol", "methods_and_checks": ["Each cluster is a free molecule, whose name gives the bond that breaks after a dash, or as atoms 1 and 2 of its SMILES, and one step's rate isn't a film's etch rate. The functionals' values are def2-TZVPD single points by PySCF 2.15.1, in SMD water unless another continuum is named, on B3LYP-D4's structures, which a learned potential proposed, and with B3LYP-D4's vibrations. Any CCSD(T) is Psi4 1.11's DLPNO, with MP2's correction to the basis limit and ωB97M-V's solvation. The separate reactants are the cluster alone, and the etchant with its waters, each at 1 mol/L but for water, which is pure. Every method's barrier is along the path whose top is the lowest found by ωB97M-V, though it may start from a minimum beside that path, and every method's highest free energy is on that same path, which needn't be the lowest by the other methods. These calculations missed their check against measurements. ωB97M-V's barriers are 13 kJ/mol (17%) off on average for molecules in water, and order 49 of 53 clearly different pairs rightly, but its differences are about as far off as the measured ones are large. Against films' etch rates it's 27 kJ/mol (30%) off for Si, Ge and their compounds, and 44 (54%) too low for metals' oxides. It orders only 24 of 35 clear pairs of films rightly, and wrongly makes nitride faster than silica in dilute HF, and Ge slower than Si in H₂O₂.", "The continuum alone hydrates a small ion too weakly, so with few waters the separate reactants lie too high, by tens of kJ/mol where there are none, and the levels above them are too low. The barrier can still be much higher, with so little water to carry a proton or hydrate the group that leaves.", "In our oxidations by peroxides, ωB97M-V is on average 14 kJ/mol (about 12% of the barrier) above CCSD(T) at 100 highest saddles whose O–O is over 1.7 Å, by up to 49, but on average level with it at 292 shorter ones. So a barrier with a long O–O is probably too high, and its choice between two mechanisms with unlike O–O lengths is unreliable.", "The products' complex is the lowest oxidised form that was found, which may lie further steps beyond the last saddle."], "members": [{"member": "SiH₂(SiH₃)–SiH₃", "ωB97M-V": 36.5, "PBE0-D3(BJ)": 30.6, "r²SCAN-D4": 25.1, "LC-ωPBE-D3(BJ)": 60.7, "CCSD(T)": 31.6, "ωB97M-V in C-PCM": 19.3}, {"member": "Si(SiH₃)(OH)₂–SiH₃", "ωB97M-V": 12.1, "LC-ωPBE-D3(BJ)": 32.0, "CCSD(T)": 15.8, "ωB97M-V in C-PCM": -1.6}]}]}